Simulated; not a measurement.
{"series": "Adsorption of the hydrogen halides on amorphous InGaZnO₄ with 6.9 OH per nm², beyond DFT", "what_changes": "the halogen", "about": "These values are gathered from the members' own records, and the series may have further members that aren't given here. A pair of members is compared in the methods that have both. The methods disagree on it if two put it in opposite orders, each by more than any stated margin, and it's otherwise too close to tell if one is within that margin. Signs are counted likewise. A percentage is null where the mean size is within the margin. Agreement between methods doesn't show that they're right.", "quantities": [{"quantity": "adsorption energy, in eV", "methods_and_checks": ["Plane-wave PAW DFT, with one adsorbate in a periodic slab's cell. A learned potential proposed the poses, r²SCAN+rVV10 relaxed the best, and the other functionals took its lowest structure, which they relaxed again on metals and left as it was elsewhere, so another form may be lower in them. Each value is for the lowest structure found in which the adsorbate stays whole, counted from the clean slab and the free adsorbate, and is negative for binding. A member that reacted in every start, or in effect in its lowest structure, is missing. Reactions weren't searched for and no barrier was calculated, so a member with no remark on a lower product may be only metastable too. Members can also differ in their cell, as each one's coverage shows, and unlike surfaces in their slab's thickness and in how fully they're ended. The methods beyond DFT are single points on r²SCAN+rVV10's structures. The RPA takes the whole slab and PBEsol's orbitals, and rSE adds renormalised single excitations. A CCSD(T)-corrected value is RPA+rSE's on the slab, or failing that r²SCAN+rVV10's, plus CCSD(T)'s difference from it on a capped cluster."], "members": [{"member": "HF", "note": "0.9 per nm²; hydrogen-bonded, with 1 Zn–O bond of the slab opened; counted from a metastable form of the clean slab; the search also met a lower product of a reaction, at -1.66 eV in r²SCAN+rVV10; in r²SCAN+rVV10 its class is unchecked against measurements; in RPA+rSE its class is unchecked against measurements", "RPA+rSE": -0.82, "RPA": -0.71, "r²SCAN+rVV10": -0.97, "rev-vdW-DF2": -0.93, "RPBE-D3": -0.84, "HSE06-D3": -0.94, "ωB97M-V": -0.83}, {"member": "HCl", "note": "0.9 per nm²; hydrogen-bonded; counted from a metastable form of the clean slab; the search also met a lower product of a reaction, at -1.65 eV in r²SCAN+rVV10; in r²SCAN+rVV10 its class is unchecked against measurements; in RPA+rSE its class is unchecked against measurements", "RPA+rSE": -0.4, "RPA": -0.28, "r²SCAN+rVV10": -0.48, "rev-vdW-DF2": -0.43, "RPBE-D3": -0.43, "HSE06-D3": -0.48, "ωB97M-V": -0.38}], "agreement": {"margin": 0.05, "all methods": {"on_each_member's_sign": {"agree": 2, "disagree": 0}, "on_each_pair's_order": {"agree": 1, "disagree": 0}}, "RPA against RPA+rSE": {"on_each_member's_sign": {"agree": 2, "disagree": 0}, "on_each_pair's_order": {"agree": 1, "disagree": 0}, "mean_difference": 0.115, "mean_absolute_difference_as_percent_of_the_mean_size": 18.9, "mean_absolute_difference_in_changes_between_members_as_percent_of_their_mean_size": 2.4}, "r²SCAN+rVV10 against RPA+rSE": {"on_each_member's_sign": {"agree": 2, "disagree": 0}, "on_each_pair's_order": {"agree": 1, "disagree": 0}, "mean_difference": -0.115, "mean_absolute_difference_as_percent_of_the_mean_size": 18.9, "mean_absolute_difference_in_changes_between_members_as_percent_of_their_mean_size": 16.7}, "rev-vdW-DF2 against RPA+rSE": {"on_each_member's_sign": {"agree": 2, "disagree": 0}, "on_each_pair's_order": {"agree": 1, "disagree": 0}, "mean_difference": -0.07, "mean_absolute_difference_as_percent_of_the_mean_size": 11.5, "mean_absolute_difference_in_changes_between_members_as_percent_of_their_mean_size": 19.0}, "RPBE-D3 against RPA+rSE": {"on_each_member's_sign": {"agree": 2, "disagree": 0}, "on_each_pair's_order": {"agree": 1, "disagree": 0}, "mean_difference": -0.025, "mean_absolute_difference_as_percent_of_the_mean_size": 4.1, "mean_absolute_difference_in_changes_between_members_as_percent_of_their_mean_size": 2.4}, "HSE06-D3 against RPA+rSE": {"on_each_member's_sign": {"agree": 2, "disagree": 0}, "on_each_pair's_order": {"agree": 1, "disagree": 0}, "mean_difference": -0.1, "mean_absolute_difference_as_percent_of_the_mean_size": 16.4, "mean_absolute_difference_in_changes_between_members_as_percent_of_their_mean_size": 9.5}, "ωB97M-V against RPA+rSE": {"on_each_member's_sign": {"agree": 2, "disagree": 0}, "on_each_pair's_order": {"agree": 1, "disagree": 0}, "mean_difference": 0.005, "mean_absolute_difference_as_percent_of_the_mean_size": 2.5, "mean_absolute_difference_in_changes_between_members_as_percent_of_their_mean_size": 7.1}}}]}